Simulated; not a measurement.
{"material": "I4/m Ba₂CaWO₆(112) on C2/m SrBi₂O₄(100)", "family": "junctions of semiconductors and insulators", "design": {"substrate": "SrBi2O4", "film": "Ba2CaWO6", "fit": 1}, "method": "One abrupt interface between two stoichiometric slabs in vacuum, at 0 K, with the film strained to the substrate. Indices are on the axes of each space group's standard setting. Each crystal was relaxed beforehand in r²SCAN+rVV10 in VASP. The learned potential PET-MAD ranked its faces and endings, and with D3 chose the arrangement, and but for magnetic metals and some other magnets set the film's thinning and inner displacements and each slab's far face, which DFT holds as they are. r²SCAN+rVV10 in our DFT code (PAW, 480 eV, dipole correction) relaxed up to 6 Å on each side of the interface, and the same atoms of each slab alone, for up to three pairs of endings. The values are those of the pair with the highest work of separation less the cost of its two cuts, which is the potential's less what the bare slabs gain in DFT. Band edges are those of the unstrained bulk crystals in HSE06, plus any spin–orbit shift from r²SCAN in VASP, lined up by the atoms' potentials in each slab's middle, and followed to the interface along any field there.", "check_against_measurements": {"summary": "The valence offsets were compared with published measurements on 103 pairs, whatever face was measured, and the conduction offsets on 40, many of them derived from measured gaps. They were 0.91 and 0.93 eV off (root mean square). Half of the valence offsets were within 0.38 eV, but 19 missed by over 1 eV, and the worst by 3.9 eV. Sorted afterwards, those with a face that is said to be made neutral by a partly filled plane, or with a warning of a field, did no better than predicting no change, and those with a gap of over 6 eV were about 1.2 eV off. The work and the dipole are unchecked. About a fifth of the library was added after this comparison: most of its magnets, ordered alloys and semimetals, every crystal of over 24 atoms, and those with Pr, Nd or a noble gas.", "properties": {"valence offset": {"bar": "missed, with a mean error in a change of 0.92 eV, against a bar of 0.35 and 1.76 for predicting no change", "least_change_taken_as_resolved": "0.95 eV"}, "conduction offset": {"bar": "missed, with a mean error in a change of 0.70 eV, against a bar of 0.35 and 1.42 for predicting no change", "least_change_taken_as_resolved": "0.95 eV"}}}, "known_limit": "Our DFT code often warns that a k-mesh, which is shifted off Γ, lacks the crystal's symmetry. For 107 bulk crystals with that warning, the HSE06 gaps were within 0.1 eV of VASP's. Its effect on the slabs is untested.", "warnings": ["Nothing tests how far the two crystals would react in time, or whether this interface could be grown. Other faces, endings or oxygen contents can give very different values."], "caution": "Some of these results are doubtful; see the notes after them.", "substrate": {"formula": "SrBi2O4", "space_group": "C2/m", "lattice_lengths_A": [19.207, 4.337, 6.036], "face": "(100)", "cells_in_the_ending": 1, "outer_planes_before_relaxing": "BiO₂, Bi at 0.4 Å, O at 1.9 Å, O at 2.5 Å", "on_the_relaxed_bare_face": "each element's outermost atom lies at a depth of 0.0 Å for Bi, 0.3 Å for O and 3.1 Å for Sr", "hse06_gap_eV": 3.53, "r2scan_rvv10_gap_without_spin_orbit_coupling_eV": 2.99, "spin_orbit_coupling_included": true, "bare_ionisation_energy_eV": 5.38, "bare_electron_affinity_eV": 1.85}, "film": {"formula": "Ba2CaWO6", "space_group": "I4/m", "lattice_lengths_A": [5.925, 5.925, 8.382], "face": "(112)", "cells_in_the_ending": 1, "outer_planes_before_relaxing": "O₂, Ba₂CaWO₂ at 1.4 Å, O₄ at 2.8 Å (the cut goes through a plane of O₄, and leaves it partly filled, with O₂)", "on_the_relaxed_bare_face": "each element's outermost atom lies at a depth of 0.0 Å for O, 1.1 Å for W, 1.3 Å for Ba and 1.3 Å for Ca", "note": "The lattice lengths are the unstrained crystal's, and the bare levels the strained film's.", "hse06_gap_eV": 4.25, "r2scan_rvv10_gap_without_spin_orbit_coupling_eV": 3.27, "spin_orbit_coupling_included": true, "bare_ionisation_energy_eV": 6.47, "bare_electron_affinity_eV": 2.23}, "fit": "1 cell of Ba₂CaWO₆(112) on 2 of SrBi₂O₄(100), with [11-1] along [001], in 52.4 Å² and 126 atoms; the film is strained by +3.5% and +1.8% in the plane and −1.6% along its normal", "values": {"valence_offset_eV": -0.57, "conduction_offset_eV": 0.14, "work_of_separation_J_per_m2": 0.64, "shortest_distance_across_A": 2.42, "interface_dipole_eV": 0.51, "alignment": "between types I and II, as the two conduction edges are nearly level"}, "standard_errors": {}, "definitions": {"valence_offset_eV": "The film's valence edge less the substrate's.", "conduction_offset_eV": "The film's conduction edge less the substrate's.", "work_of_separation_J_per_m2": "The energy to part the interface into two relaxed slabs, with the film still strained.", "shortest_distance_across_A": "The shortest distance between an atom of the substrate and one of the film.", "interface_dipole_eV": "How far joining raises the film's levels against the substrate's, from where a common vacuum level puts them."}, "search": ["the learned potential PET-MAD, with D3's dispersion, relaxed 32 placings of 2 pairs of endings, and has a work of separation of 0.66 J/m² for this one", "SrBi₂O₄ ends, before relaxing and in one cell of its face, in BiO₂, Bi at 0.4 Å, O at 1.9 Å, O at 2.5 Å", "Ba₂CaWO₆ ends, before relaxing and in one cell of its face, in O₂, Ba₂CaWO₂ at 1.4 Å, O₄ at 2.8 Å (the cut goes through a plane of O₄, and leaves it partly filled, with O₂)"], "other_endings": ["in the same DFT with Ba₂CaWO₆ ending in O₂, Ba₂CaWO₂ at 1.6 Å, O₄ at 3.1 Å (the cut goes through a plane of O₄, and leaves it partly filled, with O₂), which ranks 0.10 J/m² behind: valence offset −0.88 eV, conduction offset −0.17 eV, dipole +0.71 eV and work of separation 0.57 J/m², with a bare ionisation energy of 6.97 eV for Ba₂CaWO₆ and O–Bi nearest across (its joined cell's furthest atom, of O, moved 0.82 Å)"], "bonding": "shortest distance across 2.42 Å (Ca–O, the film's atom first); contacts within 1.17 times their covalent radii and 0.7 Å of both atoms' shortest: Ca–O 1.9 per nm² at 2.42 Å", "structure": {"cell_A": [[0.0, 6.036, 0.0], [-8.675, 0.0, 0.0], [0.0, 0.0, 51.2]], "symbols": "Bi O O Bi O O Sr Sr O O Bi O O Bi Bi O O Bi O O Sr Sr O O Bi O O Bi Bi O O Bi O O Sr Sr O O Bi O O Bi Bi O O Bi O O Sr Sr O O Bi O O Bi O O O Ba Ba Ca W O O O O O O Ba Ba Ca W O O O O O O Ba Ba Ca W O O O O O O Ba Ba Ca W O O O O O O Ba Ba Ca W O O O O O O Ba Ba Ca W O O O O O O Ba Ba Ca W O O O", "substrate_atoms": 56, "positions_from_the_learned_potential_A": [[-2.17, 3.1, 6.65], [-4.33, 3.73, 6.95], [-2.17, 5.21, 7.0], [-4.34, 5.89, 7.08], [-2.17, 2.38, 8.55], [-8.67, 5.84, 9.09], [-4.34, 3.43, 9.71], [-2.17, 0.56, 10.23], [-2.17, 4.19, 10.86], [-4.34, 1.6, 11.4], [-2.17, 4.11, 12.88], [-4.34, 4.8, 13.02], [-2.17, 0.24, 13.03], [-0.0, 0.89, 13.31], [-4.34, 3.79, 16.2], [-2.17, 4.43, 16.49], [-4.34, 5.92, 16.5], [-2.17, 0.56, 16.64], [-0.0, 3.08, 18.12], [-2.17, 0.45, 18.65], [-2.18, 4.1, 19.34], [-4.34, 1.23, 19.75], [-4.36, 5.03, 20.7], [-2.37, 2.22, 20.99], [-0.01, 4.84, 22.45], [-2.18, 5.5, 22.82], [-4.34, 0.9, 23.51], [-2.04, 1.63, 22.92], [-6.51, 3.1, 6.65], [-8.67, 3.73, 6.95], [-6.5, 5.21, 7.0], [-0.0, 5.89, 7.08], [-6.5, 2.38, 8.55], [-4.34, 5.84, 9.09], [-8.67, 3.43, 9.71], [-6.5, 0.56, 10.23], [-6.51, 4.19, 10.86], [-8.67, 1.6, 11.4], [-6.51, 4.11, 12.88], [-8.67, 4.8, 13.02], [-6.51, 0.24, 13.03], [-4.34, 0.89, 13.31], [-8.67, 3.79, 16.2], [-6.51, 4.43, 16.49], [-8.67, 5.92, 16.5], [-6.51, 0.56, 16.64], [-4.34, 3.08, 18.12], [-6.5, 0.45, 18.65], [-6.5, 4.09, 19.34], [-0.0, 1.19, 19.72], [-8.67, 4.81, 20.39], [-6.31, 2.21, 20.99], [-4.35, 4.87, 22.71], [-6.51, 5.49, 22.87], [-0.0, 0.98, 22.23], [-6.64, 1.63, 22.93], [-0.05, 0.1, 44.55], [-0.01, 3.02, 44.53], [-2.01, 1.59, 43.29], [-6.88, 4.58, 43.23], [-1.87, 4.56, 43.22], [-4.36, 1.56, 43.21], [-0.03, 1.55, 43.48], [-6.73, 1.52, 43.26], [-0.07, 0.17, 41.93], [-0.02, 2.91, 41.91], [-4.39, 3.28, 41.91], [-4.31, 5.92, 41.85], [-6.32, 4.62, 40.47], [-2.06, 1.55, 40.49], [-6.68, 1.55, 40.48], [-0.03, 4.57, 40.39], [-4.37, 4.57, 40.44], [-2.43, 4.51, 40.41], [-4.36, 5.92, 39.08], [-4.44, 3.19, 39.12], [-0.02, 0.2, 38.91], [-8.63, 2.93, 38.87], [-1.98, 1.6, 37.58], [-6.52, 4.57, 37.54], [-2.22, 4.57, 37.53], [-4.37, 1.55, 37.54], [-0.03, 1.55, 37.54], [-6.75, 1.51, 37.49], [-0.02, 2.9, 36.17], [-0.1, 0.17, 36.2], [-4.36, 3.22, 35.99], [-4.3, 5.95, 35.96], [-6.32, 4.62, 34.67], [-2.18, 1.55, 34.63], [-6.55, 1.55, 34.62], [-0.03, 4.57, 34.62], [-4.36, 4.57, 34.62], [-2.41, 4.52, 34.58], [-4.36, 5.92, 33.25], [-4.44, 3.19, 33.29], [-0.02, 0.21, 33.08], [-8.63, 2.93, 33.04], [-1.98, 1.6, 31.75], [-6.52, 4.57, 31.71], [-2.22, 4.57, 31.7], [-4.37, 1.55, 31.71], [-0.03, 1.55, 31.71], [-6.75, 1.51, 31.66], [-0.02, 2.9, 30.34], [-0.1, 0.17, 30.37], [-4.36, 3.22, 30.16], [-4.3, 5.95, 30.13], [-6.3, 4.63, 28.82], [-2.14, 1.57, 28.8], [-6.58, 1.57, 28.8], [-0.02, 4.58, 28.88], [-4.35, 4.56, 28.77], [-2.41, 4.53, 28.76], [-4.33, 5.86, 27.32], [-4.42, 3.2, 27.39], [-0.04, 0.25, 27.44], [-8.65, 2.98, 27.33], [-1.98, 1.61, 26.05], [-6.78, 4.65, 25.99], [-1.94, 4.62, 26.0], [-4.35, 1.5, 25.86], [-0.02, 1.57, 25.94], [-6.73, 1.5, 26.03], [-8.67, 2.95, 24.71], [-0.06, 0.08, 24.84]], "relaxed_positions_A": [[-2.17, 3.1, 6.65], [-4.33, 3.73, 6.95], [-2.17, 5.21, 7.0], [-4.34, 5.89, 7.08], [-2.17, 2.38, 8.55], [-8.67, 5.84, 9.09], [-4.34, 3.43, 9.71], [-2.17, 0.56, 10.23], [-2.17, 4.19, 10.86], [-4.34, 1.6, 11.4], [-2.17, 4.11, 12.88], [-4.34, 4.8, 13.02], [-2.17, 0.24, 13.03], [0.0, 0.89, 13.31], [-4.34, 3.79, 16.2], [-2.17, 4.43, 16.49], [-4.34, 5.92, 16.5], [-2.17, 0.56, 16.64], [0.0, 3.08, 18.12], [-2.17, 0.46, 18.65], [-2.18, 4.1, 19.34], [-4.34, 1.24, 19.75], [-4.36, 5.03, 20.69], [-2.37, 2.24, 21.0], [-0.01, 4.85, 22.44], [-2.18, 5.51, 22.75], [-4.34, 0.88, 23.51], [-2.05, 1.62, 22.92], [-6.51, 3.1, 6.65], [-8.67, 3.73, 6.95], [-6.5, 5.21, 7.0], [-0.0, 5.89, 7.08], [-6.5, 2.38, 8.55], [-4.34, 5.84, 9.09], [-8.67, 3.43, 9.71], [-6.5, 0.56, 10.23], [-6.51, 4.19, 10.86], [-8.67, 1.6, 11.4], [-6.51, 4.11, 12.88], [-8.67, 4.8, 13.02], [-6.51, 0.24, 13.03], [-4.34, 0.89, 13.31], [-8.67, 3.79, 16.2], [-6.51, 4.43, 16.49], [-8.67, 5.92, 16.5], [-6.51, 0.56, 16.64], [-4.34, 3.08, 18.12], [-6.5, 0.46, 18.65], [-6.5, 4.1, 19.33], [0.0, 1.19, 19.73], [-8.67, 4.82, 20.38], [-6.3, 2.23, 21.0], [-4.34, 4.87, 22.7], [-6.51, 5.5, 22.83], [0.0, 0.99, 22.23], [-6.64, 1.63, 22.93], [-0.05, 0.07, 44.54], [-0.01, 3.0, 44.52], [-2.01, 1.57, 43.27], [-6.88, 4.56, 43.22], [-1.87, 4.54, 43.21], [-4.36, 1.54, 43.2], [-0.03, 1.53, 43.47], [-6.73, 1.49, 43.25], [-0.07, 0.15, 41.92], [-0.02, 2.89, 41.9], [-4.39, 3.25, 41.89], [-4.31, 5.9, 41.84], [-6.32, 4.6, 40.46], [-2.06, 1.52, 40.48], [-6.68, 1.53, 40.47], [-0.03, 4.54, 40.38], [-4.37, 4.55, 40.43], [-2.43, 4.49, 40.4], [-4.36, 5.89, 39.07], [-4.44, 3.16, 39.11], [-0.02, 0.18, 38.89], [-8.63, 2.91, 38.86], [-1.98, 1.58, 37.57], [-6.52, 4.54, 37.53], [-2.22, 4.55, 37.52], [-4.36, 1.53, 37.53], [-0.03, 1.53, 37.53], [-6.75, 1.48, 37.48], [-0.02, 2.88, 36.16], [-0.1, 0.15, 36.19], [-4.36, 3.2, 35.98], [-4.3, 5.93, 35.95], [-6.31, 4.59, 34.66], [-2.18, 1.53, 34.62], [-6.55, 1.53, 34.61], [-0.03, 4.55, 34.61], [-4.36, 4.55, 34.61], [-2.41, 4.5, 34.56], [-4.36, 5.89, 33.24], [-4.44, 3.17, 33.28], [-0.02, 0.18, 33.06], [-8.63, 2.91, 33.03], [-1.98, 1.58, 31.74], [-6.52, 4.54, 31.7], [-2.22, 4.55, 31.69], [-4.36, 1.53, 31.7], [-0.03, 1.53, 31.7], [-6.75, 1.48, 31.65], [-0.02, 2.88, 30.33], [-0.1, 0.15, 30.36], [-4.36, 3.2, 30.15], [-4.3, 5.93, 30.12], [-6.3, 4.61, 28.82], [-2.14, 1.53, 28.8], [-6.58, 1.54, 28.79], [-0.02, 4.56, 28.87], [-4.35, 4.54, 28.77], [-2.41, 4.5, 28.76], [-4.33, 5.85, 27.32], [-4.42, 3.19, 27.38], [-0.04, 0.23, 27.43], [-8.64, 2.95, 27.32], [-1.98, 1.58, 26.05], [-6.77, 4.61, 26.0], [-1.94, 4.58, 26.01], [-4.35, 1.49, 25.85], [-0.02, 1.54, 25.94], [-6.73, 1.47, 26.03], [-8.67, 2.91, 24.7], [-0.06, 0.05, 24.84]], "largest_force_eV_per_A": 0.062}, "notes_on_the_results": {"warnings": ["In the slab of Ba₂CaWO₆, the elements' potentials have shifted from the bulk's by amounts that differ by 0.32 eV, and their mean places its edges.", "Ba₂CaWO₆'s bare levels, and so the dipole, are those of its partly filled plane, and may be far from a real surface's. So may the line-up, where the crystals hardly bond."]}, "run_times": ["structure search with the learned potential PET-MAD and D3 (126 atoms): 563 s on 16 vCPUs (AMD EPYC).", "r²SCAN+rVV10 potentials and edges of a bulk crystal in our DFT code, 2 runs (10 to 14 atoms): 9 to 16 s each on 16 vCPUs (AMD EPYC, Intel Xeon).", "HSE06 band edges of a bulk crystal in our DFT code, 2 runs (10 to 14 atoms): 11 to 13 s each on 16 vCPUs (AMD EPYC).", "r²SCAN+rVV10 relaxation of a slab in our DFT code, 5 runs (56 to 126 atoms): 56 to 416 s each on 16 vCPUs (AMD EPYC, Intel Xeon).", "r²SCAN+rVV10 single point of a slab in our DFT code, 5 runs (56 to 126 atoms): 32 to 314 s each on 16 vCPUs (AMD EPYC, Intel Xeon)."]}